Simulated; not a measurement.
{"material": "Fm-3m Al(110) on C2/m BaBiO₃(10-1)", "family": "metals on semiconductors and insulators", "design": {"substrate": "BaBiO3", "film": "Al", "fit": 1}, "method": "One abrupt interface between two stoichiometric slabs in vacuum, at 0 K, with the film strained to the substrate. Indices are on the axes of each space group's standard setting. Each crystal was relaxed beforehand in r²SCAN+rVV10 in VASP. The learned potential PET-MAD ranked its faces and endings, and with D3 chose the arrangement, and but for magnetic metals and some other magnets set the film's thinning and inner displacements and each slab's far face, which DFT holds as they are. r²SCAN+rVV10 in our DFT code (PAW, 480 eV, dipole correction) relaxed up to 6 Å on each side of the interface, and the same atoms of each slab alone, for up to three pairs of endings. The values are those of the pair with the highest work of separation less the cost of its two cuts, which is the potential's less what the bare slabs gain in DFT. Band edges are those of the unstrained bulk crystals in HSE06, plus any spin–orbit shift from r²SCAN in VASP, lined up by the atoms' potentials in each slab's middle, and followed to the interface along any field there.", "check_against_measurements": {"summary": "The barriers were compared with published measurements on 249 pairs, whatever face was measured and with a pair's two barriers related by its measured gap, and were 0.45 eV off for electrons and 0.53 for holes (root mean square), with the largest misses on wide gaps. Their differences between two substrates under one metal beat predicting none, though for electrons only narrowly without the gaps of over 5 eV, but those between two metals on one substrate didn't: they were 0.44 eV off against 0.38, though 70% of those measured at 0.2 eV or more had the right sign. The works were compared with those of 62 pairs, mostly from liquid drops on ceramics or glass and then raised by 28% (the median by which the solid metals' calculated surface energies exceed their liquids' measured surface tensions), and were 0.76 J/m² too high on average, most of all on nitrides, SiC and diamond, and their differences were worse than predicting none (1.04 against 0.54 J/m²). The dipole is unchecked. Where two metals' barriers were calculated to differ by 0.65 eV or more, the measured difference was typically a third of that, so a ranking of metals is the calculation's, and may not hold in real contacts. The 25 electron barriers that were calculated at 0.6 eV or less, with 1.5 eV or more for holes, were 0.5 eV too low on average. About a fifth of the library was added after this comparison: most of its magnets, ordered alloys and semimetals, every crystal of over 24 atoms, and those with Pr, Nd or a noble gas. Eleven electron barriers with those metals, seven of them Cr's, were then 0.77 eV off, or 0.43 without Cr on BN, which was 2.2 eV too low. Three more were stopped unfinished.", "properties": {"electron barrier": {"bar": "missed, with an error in a change of substrate of 0.63 eV, against a bar of 0.40 and 1.31 for predicting no change", "least_change_taken_as_resolved": "0.65 eV"}, "hole barrier": {"bar": "missed, with an error in a change of substrate of 0.80 eV, against a bar of 0.40 and 1.71 for predicting no change", "least_change_taken_as_resolved": "0.8 eV"}}, "failed": {"a barrier's change between two metals on one substrate": "an error of 0.44 eV, against a bar of 0.40 and 0.38 for predicting no change", "work of separation": "an error in a change of 1.04 J/m², against a bar of 0.45 and 0.54 for predicting no change"}}, "known_limit": "Against measurements of liquid metals on crystals with a gap, this method's works of separation did worse than predicting no change. They are those of ideal, clean faces, and can be many times the measured ones, above all on diamond, SiC and nitrides. Our DFT code often warns that a k-mesh, which is shifted off Γ, lacks the crystal's symmetry. For 107 bulk crystals with that warning, the HSE06 gaps were within 0.1 eV of VASP's. Its effect on the slabs is untested.", "warnings": ["Spin–orbit coupling may close or invert BaBiO₃'s gap, which these edges don't allow for, so they may be out by a few tenths of an eV.", "Nothing tests how far the two crystals would react in time, or whether this interface could be grown. Other faces, endings or oxygen contents can give very different values."], "caution": "Some of these results are doubtful; see the notes after them.", "substrate": {"formula": "BaBiO3", "space_group": "C2/m", "lattice_lengths_A": [10.615, 6.133, 6.196], "face": "(10-1)", "cells_in_the_ending": 1, "outer_planes_before_relaxing": "O₂, O at 1.2 Å, Ba₂Bi₂ at 1.6 Å, O at 2.1 Å (the cut goes through a plane of O₄, and leaves it partly filled, with O₂)", "on_the_relaxed_bare_face": "each element's outermost atom lies at a depth of 0.0 Å for O, 1.1 Å for Bi and 1.1 Å for Ba", "hse06_gap_eV": 0.59, "r2scan_rvv10_gap_without_spin_orbit_coupling_eV": 0.24, "spin_orbit_coupling_included": true, "bare_ionisation_energy_eV": 5.27, "bare_electron_affinity_eV": 4.69}, "film": {"formula": "Al", "space_group": "Fm-3m", "lattice_lengths_A": [3.978, 3.978, 3.978], "face": "(110)", "cells_in_the_ending": 1, "outer_planes_before_relaxing": "Al, Al at 1.4 Å, Al at 2.8 Å", "note": "The lattice lengths are the unstrained crystal's, and the bare levels the strained film's.", "bare_work_function_eV": 4.3}, "fit": "9 cells of Al(110) on 2 of BaBiO₃(10-1), with [1-1-4] along [101], in 106.2 Å² and 241 atoms; the film is strained by +2.8% and +2.6% in the plane and −1.7% along its normal", "values": {"electron_barrier_eV": -0.33, "hole_barrier_eV": 0.92, "work_of_separation_J_per_m2": 3.12, "shortest_distance_across_A": 1.73, "interface_dipole_eV": -0.06}, "standard_errors": {"electron_barrier_eV": 0.33, "hole_barrier_eV": 0.33, "interface_dipole_eV": 0.33}, "definitions": {"electron_barrier_eV": "The substrate's conduction edge less the Fermi level.", "hole_barrier_eV": "The Fermi level less the substrate's valence edge.", "work_of_separation_J_per_m2": "The energy to part the interface into two relaxed slabs, with the film still strained.", "shortest_distance_across_A": "The shortest distance between an atom of the substrate and one of the film.", "interface_dipole_eV": "How far joining raises the film's levels against the substrate's, from where a common vacuum level puts them.", "standard_errors": "Rough allowances for tied endings, a field in a slab, charge in r²SCAN's bands or a semimetal's gap on the k-mesh. They aren't statistical, and leave out the method's own error."}, "search": ["the learned potential PET-MAD, with D3's dispersion, relaxed 30 placings of 2 pairs of endings, and has a work of separation of 3.23 J/m² for this one", "BaBiO₃ ends, before relaxing and in one cell of its face, in O₂, O at 1.2 Å, Ba₂Bi₂ at 1.6 Å, O at 2.1 Å (the cut goes through a plane of O₄, and leaves it partly filled, with O₂)"], "other_endings": ["in the same DFT with BaBiO₃ ending in another arrangement of the same planes, which ranks 0.15 J/m² behind: electron barrier −0.18 eV, hole barrier 0.77 eV, dipole −0.12 eV and work of separation 2.90 J/m², with a bare ionisation energy of 5.19 eV for BaBiO₃ and Al–O nearest across (its joined cell's furthest atom, of O, moved 1.63 Å; less sure, for charge in r²SCAN's own bands, a negative barrier, a rearranged joined cell and the start of a reaction or of mixing)"], "bonding": "shortest distance across 1.73 Å (Al–O, the film's atom first); contacts within 1.17 times their covalent radii and 0.7 Å of both atoms' shortest: Al–O 10.4 per nm² at 1.73–1.80 Å", "structure": {"cell_A": [[0.0, 8.656, 0.0], [-12.266, 0.0, 0.0], [0.0, 0.0, 50.4]], "symbols": "O O O Ba Bi Bi Ba O O O O O O Ba Bi Bi Ba O O O O O O Ba Bi Bi Ba O O O O O O Ba Bi Bi Ba O O O O O O Ba Bi Bi Ba O O O O O O Ba Bi Bi Ba O O O O O O Ba Bi Bi Ba O O O O O O Ba Bi Bi Ba O O O O O O Ba Bi Bi Ba O O O O O O Ba Bi Bi Ba O O O O O O Ba Bi Bi Ba O O O O O O Ba Bi Bi Ba O O O O O O Ba Bi Bi Ba O O O O O O Ba Bi Bi Ba O O O O O O Ba Bi Bi Ba O O O O O O Ba Bi Bi Ba O O O Al Al Al Al Al Al Al Al Al Al Al Al Al Al Al Al Al Al Al Al Al Al Al Al Al Al Al Al Al Al Al Al Al Al Al Al Al Al Al Al Al Al Al Al Al Al Al Al Al Al Al Al Al Al Al Al Al Al Al Al Al Al Al Al Al Al Al Al Al Al Al Al Al Al Al Al Al Al Al Al Al", "substrate_atoms": 160, "positions_from_the_learned_potential_A": [[-1.4, 4.58, 6.69], [-4.76, 4.57, 6.7], [-3.06, 2.36, 7.88], [-6.15, 6.39, 7.84], [-3.08, 4.47, 7.77], [-3.08, 0.15, 7.79], [-6.15, 2.63, 7.78], [-3.08, 6.54, 8.29], [-4.61, 0.3, 9.17], [-1.57, 0.29, 9.21], [-4.59, 4.19, 9.5], [-1.54, 4.2, 9.5], [-6.13, 6.52, 10.51], [-3.07, 2.28, 10.78], [-6.14, 0.09, 10.87], [-6.13, 4.45, 10.94], [-3.07, 6.55, 10.92], [-0.0, 2.38, 11.28], [-1.49, 4.77, 12.39], [-4.65, 4.77, 12.39], [-1.58, 8.41, 12.53], [-4.55, 8.41, 12.53], [-3.07, 2.17, 13.55], [-6.13, 6.59, 13.97], [-3.07, 4.42, 14.01], [-3.07, 0.09, 14.01], [-6.13, 2.25, 14.05], [-3.07, 6.67, 14.46], [-4.55, 0.43, 15.49], [-1.58, 0.43, 15.49], [-4.65, 4.06, 15.62], [-1.49, 4.06, 15.62], [-6.13, 6.48, 16.65], [-3.07, 2.24, 17.06], [-6.13, 0.07, 17.1], [-6.13, 4.4, 17.1], [-3.07, 6.56, 17.14], [-0.0, 2.32, 17.56], [-1.49, 4.74, 18.59], [-4.65, 4.74, 18.59], [-1.58, 8.37, 18.72], [-4.55, 8.37, 18.72], [-3.07, 2.13, 19.75], [-6.13, 6.55, 20.16], [-3.07, 4.38, 20.2], [-3.07, 0.05, 20.2], [-6.13, 2.21, 20.24], [-3.07, 6.63, 20.65], [-4.55, 0.39, 21.68], [-1.58, 0.39, 21.68], [-4.65, 4.03, 21.82], [-1.49, 4.03, 21.82], [-6.13, 6.44, 22.85], [-3.07, 2.21, 23.26], [-6.13, 0.04, 23.3], [-6.13, 4.36, 23.3], [-3.07, 6.52, 23.34], [-0.0, 2.28, 23.75], [-1.49, 4.7, 24.78], [-4.65, 4.7, 24.78], [-1.58, 8.34, 24.92], [-4.55, 8.34, 24.92], [-2.88, 2.2, 25.91], [-6.19, 6.52, 26.26], [-3.1, 4.35, 26.37], [-3.08, 0.03, 26.4], [-0.15, 2.29, 26.4], [-2.87, 6.51, 26.92], [-5.28, 0.64, 28.47], [-1.8, 0.3, 28.83], [-4.84, 3.81, 28.05], [-1.68, 3.94, 28.55], [-5.72, 6.37, 28.96], [-3.34, 2.13, 29.54], [-6.28, 8.25, 29.95], [-6.1, 4.41, 29.59], [-2.88, 6.57, 29.41], [-11.17, 2.59, 30.83], [-1.48, 7.66, 31.75], [-4.02, 0.52, 31.7], [-7.53, 4.58, 6.69], [-10.9, 4.57, 6.7], [-9.19, 2.36, 7.88], [-0.01, 6.39, 7.84], [-9.21, 4.47, 7.77], [-9.21, 0.15, 7.79], [-0.02, 2.63, 7.78], [-9.21, 6.54, 8.29], [-10.74, 0.3, 9.17], [-7.7, 0.29, 9.21], [-10.72, 4.19, 9.5], [-7.67, 4.2, 9.5], [-12.26, 6.52, 10.51], [-9.2, 2.28, 10.78], [-0.0, 0.09, 10.87], [-0.0, 4.45, 10.94], [-9.2, 6.55, 10.92], [-6.14, 2.38, 11.28], [-7.62, 4.77, 12.39], [-10.78, 4.77, 12.39], [-7.71, 8.41, 12.53], [-10.69, 8.41, 12.53], [-9.2, 2.17, 13.55], [0.0, 6.59, 13.97], [-9.2, 4.42, 14.01], [-9.2, 0.09, 14.01], [0.0, 2.25, 14.05], [-9.2, 6.67, 14.46], [-10.69, 0.43, 15.49], [-7.71, 0.43, 15.49], [-10.78, 4.06, 15.62], [-7.62, 4.06, 15.62], [-12.27, 6.48, 16.65], [-9.2, 2.24, 17.06], [0.0, 0.07, 17.1], [0.0, 4.4, 17.1], [-9.2, 6.56, 17.14], [-6.13, 2.32, 17.56], [-7.62, 4.74, 18.59], [-10.78, 4.74, 18.59], [-7.71, 8.37, 18.72], [-10.69, 8.37, 18.72], [-9.2, 2.13, 19.75], [0.0, 6.55, 20.16], [-9.2, 4.38, 20.2], [-9.2, 0.05, 20.2], [0.0, 2.21, 20.24], [-9.2, 6.63, 20.65], [-10.69, 0.39, 21.68], [-7.71, 0.39, 21.68], [-10.78, 4.03, 21.82], [-7.62, 4.03, 21.82], [-12.27, 6.44, 22.85], [-9.2, 2.21, 23.26], [0.0, 0.04, 23.3], [0.0, 4.36, 23.3], [-9.2, 6.52, 23.34], [-6.13, 2.28, 23.75], [-7.62, 4.7, 24.78], [-10.78, 4.7, 24.78], [-7.71, 8.34, 24.92], [-10.69, 8.34, 24.92], [-8.89, 2.19, 26.0], [-0.02, 6.56, 26.29], [-9.24, 4.34, 26.31], [-9.23, 0.0, 26.4], [-6.17, 2.15, 26.36], [-9.16, 6.49, 26.79], [-11.18, 0.57, 27.94], [-8.13, 8.46, 29.11], [-10.98, 4.03, 28.14], [-7.81, 4.17, 28.44], [-0.04, 6.6, 29.01], [-9.29, 2.11, 29.2], [-12.21, 8.64, 29.66], [-0.04, 4.41, 29.75], [-9.43, 6.28, 29.31], [-6.83, 1.55, 31.73], [-8.05, 6.03, 31.67], [-10.82, 6.9, 31.74], [-8.25, 1.78, 43.71], [-8.93, 4.18, 42.46], [-6.89, 5.63, 40.99], [-8.94, 4.18, 39.65], [-8.26, 1.78, 38.25], [-8.94, 4.19, 36.87], [-8.2, 1.77, 35.54], [-8.99, 4.08, 34.11], [-8.2, 1.8, 32.85], [-10.98, 2.74, 43.71], [-11.66, 5.15, 42.46], [-9.62, 6.59, 40.99], [-11.66, 5.15, 39.65], [-10.98, 2.74, 38.25], [-11.66, 5.15, 36.86], [-10.95, 2.68, 35.52], [-11.67, 4.94, 34.1], [-10.94, 2.6, 32.55], [-9.61, 6.59, 43.71], [-10.3, 0.34, 42.46], [-8.25, 1.78, 40.99], [-10.3, 0.34, 39.65], [-9.62, 6.59, 38.25], [-10.29, 0.31, 36.87], [-9.63, 6.57, 35.46], [-10.25, 0.36, 34.08], [-9.42, 6.51, 32.73], [-1.44, 3.7, 43.71], [-2.12, 6.11, 42.46], [-0.08, 7.55, 40.99], [-2.12, 6.11, 39.65], [-1.44, 3.7, 38.25], [-2.12, 6.12, 36.89], [-1.42, 3.68, 35.54], [-2.16, 6.04, 34.19], [-1.53, 3.75, 32.79], [-0.07, 7.55, 43.71], [-0.76, 1.3, 42.46], [-10.98, 2.74, 40.99], [-0.76, 1.3, 39.65], [-0.08, 7.55, 38.25], [-0.75, 1.26, 36.84], [-0.05, 7.52, 35.42], [-0.71, 1.34, 34.05], [-0.01, 7.28, 32.69], [-4.16, 4.66, 43.71], [-4.84, 7.07, 42.46], [-2.8, 8.51, 40.99], [-4.85, 7.07, 39.65], [-4.17, 4.67, 38.25], [-4.84, 7.1, 36.86], [-4.19, 4.7, 35.54], [-4.84, 7.08, 34.09], [-4.14, 4.68, 32.77], [-2.8, 8.51, 43.71], [-3.48, 2.26, 42.46], [-1.44, 3.7, 40.99], [-3.48, 2.26, 39.65], [-2.8, 8.51, 38.25], [-3.48, 2.26, 36.9], [-2.77, 8.52, 35.45], [-3.45, 2.35, 34.19], [-2.72, 8.51, 32.7], [-6.89, 5.63, 43.71], [-7.57, 8.03, 42.46], [-5.53, 0.82, 40.99], [-7.57, 8.03, 39.65], [-6.89, 5.63, 38.25], [-7.57, 8.03, 36.9], [-6.93, 5.65, 35.53], [-7.52, 8.05, 34.21], [-6.74, 5.6, 32.82], [-5.52, 0.82, 43.71], [-6.21, 3.22, 42.46], [-4.16, 4.67, 40.99], [-6.21, 3.22, 39.65], [-5.53, 0.82, 38.25], [-6.2, 3.23, 36.9], [-5.48, 0.84, 35.47], [-6.17, 3.32, 34.18], [-5.42, 1.02, 32.7]], "relaxed_positions_A": [[-1.4, 4.58, 6.69], [-4.76, 4.57, 6.7], [-3.06, 2.36, 7.88], [-6.15, 6.39, 7.84], [-3.08, 4.47, 7.77], [-3.08, 0.15, 7.79], [-6.15, 2.63, 7.78], [-3.08, 6.54, 8.29], [-4.61, 0.3, 9.17], [-1.57, 0.29, 9.21], [-4.59, 4.19, 9.5], [-1.54, 4.2, 9.5], [-6.13, 6.52, 10.51], [-3.07, 2.28, 10.78], [-6.14, 0.09, 10.87], [-6.13, 4.45, 10.94], [-3.07, 6.55, 10.92], [-0.0, 2.38, 11.28], [-1.49, 4.77, 12.39], [-4.65, 4.77, 12.39], [-1.58, 8.41, 12.53], [-4.55, 8.41, 12.53], [-3.07, 2.17, 13.55], [-6.13, 6.59, 13.97], [-3.07, 4.42, 14.01], [-3.07, 0.09, 14.01], [-6.13, 2.25, 14.05], [-3.07, 6.67, 14.46], [-4.55, 0.43, 15.49], [-1.58, 0.43, 15.49], [-4.65, 4.06, 15.62], [-1.49, 4.06, 15.62], [-6.13, 6.48, 16.65], [-3.07, 2.24, 17.06], [-6.13, 0.07, 17.1], [-6.13, 4.4, 17.1], [-3.07, 6.56, 17.14], [0.0, 2.32, 17.56], [-1.49, 4.74, 18.59], [-4.65, 4.74, 18.59], [-1.58, 8.37, 18.72], [-4.55, 8.37, 18.72], [-3.07, 2.13, 19.75], [-6.13, 6.55, 20.16], [-3.07, 4.38, 20.2], [-3.07, 0.05, 20.2], [-6.13, 2.21, 20.24], [-3.07, 6.63, 20.65], [-4.55, 0.39, 21.68], [-1.58, 0.39, 21.68], [-4.65, 4.03, 21.82], [-1.49, 4.03, 21.82], [-6.13, 6.44, 22.85], [-3.07, 2.21, 23.26], [-6.13, 0.04, 23.3], [-6.13, 4.36, 23.3], [-3.07, 6.52, 23.34], [0.0, 2.28, 23.75], [-1.49, 4.7, 24.78], [-4.65, 4.7, 24.78], [-1.58, 8.34, 24.92], [-4.55, 8.34, 24.92], [-2.89, 2.21, 25.89], [-6.19, 6.52, 26.26], [-3.1, 4.35, 26.39], [-3.08, 0.03, 26.4], [-0.14, 2.3, 26.39], [-2.86, 6.52, 26.95], [-5.35, 0.63, 28.44], [-1.82, 0.28, 28.84], [-4.82, 3.81, 28.02], [-1.67, 3.88, 28.48], [-5.8, 6.34, 28.94], [-3.36, 2.11, 29.52], [-6.3, 8.23, 29.95], [-6.12, 4.37, 29.55], [-2.9, 6.58, 29.44], [-11.08, 2.68, 30.86], [-1.44, 7.65, 31.74], [-3.98, 0.5, 31.7], [-7.53, 4.58, 6.69], [-10.9, 4.57, 6.7], [-9.19, 2.36, 7.88], [-0.01, 6.39, 7.84], [-9.21, 4.47, 7.77], [-9.21, 0.15, 7.79], [-0.02, 2.63, 7.78], [-9.21, 6.54, 8.29], [-10.74, 0.3, 9.17], [-7.7, 0.29, 9.21], [-10.72, 4.19, 9.5], [-7.67, 4.2, 9.5], [-12.26, 6.52, 10.51], [-9.2, 2.28, 10.78], [-0.0, 0.09, 10.87], [-0.0, 4.45, 10.94], [-9.2, 6.55, 10.92], [-6.14, 2.38, 11.28], [-7.62, 4.77, 12.39], [-10.78, 4.77, 12.39], [-7.71, 8.41, 12.53], [-10.69, 8.41, 12.53], [-9.2, 2.17, 13.55], [0.0, 6.59, 13.97], [-9.2, 4.42, 14.01], [-9.2, 0.09, 14.01], [0.0, 2.25, 14.05], [-9.2, 6.67, 14.46], [-10.69, 0.43, 15.49], [-7.71, 0.43, 15.49], [-10.78, 4.06, 15.62], [-7.62, 4.06, 15.62], [-12.27, 6.48, 16.65], [-9.2, 2.24, 17.06], [0.0, 0.07, 17.1], [0.0, 4.4, 17.1], [-9.2, 6.56, 17.14], [-6.13, 2.32, 17.56], [-7.62, 4.74, 18.59], [-10.78, 4.74, 18.59], [-7.71, 8.37, 18.72], [-10.69, 8.37, 18.72], [-9.2, 2.13, 19.75], [0.0, 6.55, 20.16], [-9.2, 4.38, 20.2], [-9.2, 0.05, 20.2], [0.0, 2.21, 20.24], [-9.2, 6.63, 20.65], [-10.69, 0.39, 21.68], [-7.71, 0.39, 21.68], [-10.78, 4.03, 21.82], [-7.62, 4.03, 21.82], [-12.27, 6.44, 22.85], [-9.2, 2.21, 23.26], [0.0, 0.04, 23.3], [0.0, 4.36, 23.3], [-9.2, 6.52, 23.34], [-6.13, 2.28, 23.75], [-7.62, 4.7, 24.78], [-10.78, 4.7, 24.78], [-7.71, 8.34, 24.92], [-10.69, 8.34, 24.92], [-8.97, 2.2, 25.92], [-0.01, 6.56, 26.3], [-9.24, 4.34, 26.31], [-9.24, 0.01, 26.41], [-6.2, 2.15, 26.36], [-9.2, 6.5, 26.79], [-11.22, 0.55, 27.91], [-8.18, 8.44, 29.2], [-10.97, 4.03, 28.11], [-7.79, 4.11, 28.34], [-0.05, 6.6, 29.0], [-9.3, 2.09, 29.19], [-12.22, 8.64, 29.65], [-0.05, 4.41, 29.7], [-9.42, 6.25, 29.31], [-6.76, 1.53, 31.75], [-8.04, 5.98, 31.66], [-10.81, 6.87, 31.72], [-8.26, 1.78, 43.76], [-8.94, 4.19, 42.51], [-6.9, 5.63, 41.03], [-8.94, 4.19, 39.7], [-8.26, 1.78, 38.29], [-8.96, 4.19, 36.9], [-8.19, 1.77, 35.57], [-8.96, 4.07, 34.14], [-8.15, 1.76, 32.86], [-10.99, 2.74, 43.76], [-11.67, 5.15, 42.51], [-9.63, 6.59, 41.03], [-11.67, 5.15, 39.7], [-10.99, 2.75, 38.29], [-11.66, 5.15, 36.88], [-10.96, 2.69, 35.54], [-11.68, 4.94, 34.13], [-10.91, 2.62, 32.58], [-9.62, 6.59, 43.76], [-10.31, 0.34, 42.51], [-8.26, 1.78, 41.03], [-10.31, 0.34, 39.7], [-9.63, 6.59, 38.29], [-10.31, 0.29, 36.87], [-9.65, 6.54, 35.45], [-10.24, 0.37, 34.09], [-9.39, 6.53, 32.71], [-1.45, 3.71, 43.76], [-2.13, 6.11, 42.51], [-0.09, 7.55, 41.03], [-2.13, 6.11, 39.7], [-1.45, 3.71, 38.29], [-2.12, 6.13, 36.89], [-1.44, 3.68, 35.56], [-2.17, 6.02, 34.2], [-1.53, 3.74, 32.75], [-0.08, 7.55, 43.76], [-0.76, 1.3, 42.51], [-10.99, 2.75, 41.03], [-0.77, 1.3, 39.7], [-0.09, 7.55, 38.29], [-0.76, 1.25, 36.85], [-0.06, 7.51, 35.4], [-0.71, 1.36, 34.07], [0.02, 7.26, 32.68], [-4.17, 4.67, 43.76], [-4.85, 7.07, 42.51], [-2.81, 8.52, 41.03], [-4.86, 7.07, 39.7], [-4.18, 4.67, 38.29], [-4.86, 7.12, 36.88], [-4.2, 4.71, 35.58], [-4.85, 7.08, 34.14], [-4.18, 4.7, 32.76], [-2.81, 8.51, 43.76], [-3.49, 2.26, 42.51], [-1.45, 3.71, 41.03], [-3.49, 2.26, 39.7], [-2.81, 8.52, 38.29], [-3.49, 2.26, 36.91], [-2.77, 8.53, 35.44], [-3.47, 2.39, 34.21], [-2.66, 8.52, 32.7], [-6.9, 5.63, 43.76], [-7.58, 8.03, 42.51], [-5.54, 0.82, 41.03], [-7.58, 8.03, 39.7], [-6.9, 5.63, 38.29], [-7.58, 8.03, 36.91], [-6.93, 5.64, 35.57], [-7.54, 8.04, 34.23], [-6.75, 5.63, 32.84], [-5.53, 0.82, 43.76], [-6.22, 3.23, 42.51], [-4.17, 4.67, 41.03], [-6.22, 3.23, 39.7], [-5.54, 0.82, 38.29], [-6.21, 3.23, 36.92], [-5.48, 0.86, 35.48], [-6.18, 3.34, 34.22], [-5.37, 0.99, 32.72]], "largest_force_eV_per_A": 0.035}, "notes_on_the_results": {"warnings": ["BaBiO₃'s bare levels, and so the dipole, are those of its partly filled plane, and may be far from a real surface's. So may the line-up, where the crystals hardly bond.", "The Fermi level has reached r²SCAN's own conduction band, whose carriers hold it back, so the barriers are less sure. The edges are read just behind the relaxed atoms.", "A negative barrier's size isn't reliable, since the edges were corrected after the charge had settled, and the k-mesh misses the band's extremum. It means that there is little or no barrier, and that the other is about the gap.", "The joined cell has rearranged, moving an atom of O in BaBiO₃ by 2.4 Å, and another search could end elsewhere.", "The crystals have begun to react or mix, and the values include that. These atoms have lost at least half of their shortest bonds to their own crystal, and are bonded to the other: 5 O of BaBiO₃ (from Bi to Al)."]}, "run_times": ["structure search with the learned potential PET-MAD and D3 (241 atoms): 706 s on 16 vCPUs (AMD EPYC).", "r²SCAN+rVV10 potentials and edges of a bulk crystal in our DFT code (10 atoms): 6 s on 16 vCPUs (Intel Xeon).", "HSE06 band edges of a bulk crystal in our DFT code (10 atoms): 16 s on 16 vCPUs (AMD EPYC).", "r²SCAN+rVV10 relaxation of a slab in our DFT code, 5 runs (81 to 241 atoms): 59 to 844 s each on 16 vCPUs (AMD EPYC, Intel Xeon).", "r²SCAN+rVV10 single point of a slab in our DFT code, 4 runs (160 to 241 atoms): 224 to 457 s each on 60 vCPUs (AMD EPYC, Intel Xeon).", "r²SCAN+rVV10 single point of a slab in our DFT code (81 atoms): 22 s on 16 vCPUs (AMD EPYC)."]}